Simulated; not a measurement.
{"formula": "Ba3Ag4Al4", "space_group": "Cmcm", "property": "Bader charges", "method": {"name": "r²SCAN, with Bader's analysis of the density", "program": "our DFT code", "known_error": "In our tests on over 100 crystals, our DFT code's and VASP's mean charges of an element differed by 0.01 e in the median, and by about 0.3 e at most, in perchlorates, where our DFT code's match a calculation with all the electrons."}, "notes": ["Sites are numbered by element in the order of the structure's list, and are given only where an element's atoms differ by 0.05 e or more.", "A Bader charge is not an oxidation state: in a salt it's usually smaller, and in an alloy it also counts how the atoms share the space.", "Our own script averages the atoms' charges, and gives any maximum of the density on a bond between two like atoms of a non-metal or metalloid to those atoms.", "Electrons between the atoms, as in an electride, count as an atom's unless the density has a maximum there."], "values": {"mean_charges_e": {"Ba": 1.19, "Ag": -1.53, "Al": 0.63}, "charges_of_unlike_sites_e": {"Ba1": 1.15, "Ba2": 1.21, "Ag1": -1.32, "Ag2": -1.73, "Al1": 0.58, "Al2": 0.68}, "mean_basin_volumes_Å3": {"Ba": 30.4, "Ag": 32.8, "Al": 17.2}}, "structure": {"cell": {"a": 10.662, "b": 8.505, "c": 12.833}, "sites": [["Ba", "4c", 0, 0.0775, 0.25], ["Ba", "8e", 0.2147, 0, 0], ["Ag", "8f", 0, 0.3679, 0.0755], ["Ag", "8g", 0.1969, 0.7562, 0.25], ["Al", "8f", 0, 0.3122, 0.6262], ["Al", "8g", 0.1284, 0.462, 0.25]], "relaxed_in": "r²SCAN", "starting_structure": "a guess, made by putting other elements into another crystal's structure, and relaxing or resizing it with learned potentials"}, "ground_state": {"method": "r²SCAN", "program": "our DFT code", "energy_above_hull_meV_per_atom": 15, "magnetic_order": "none"}, "run_times": {"this_property": ["Our DFT code, r²SCAN single point with Bader charges (22 atoms, 144 k-points): 23 s on 16 vCPUs (AMD EPYC)."]}}